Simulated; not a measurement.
{"material": "R-3m PdCoO₂(01-12) on F-43m SiC(110)", "family": "metals on semiconductors and insulators", "design": {"substrate": "SiC", "film": "PdCoO2", "fit": 1}, "method": "One abrupt interface between two stoichiometric slabs in vacuum, at 0 K, with the film strained to the substrate. Indices are on the axes of each space group's standard setting. Each crystal was relaxed beforehand in r²SCAN+rVV10 in VASP. The learned potential PET-MAD ranked its faces and endings, and with D3 chose the arrangement, and but for magnetic metals and some other magnets set the film's thinning and inner displacements and each slab's far face, which DFT holds as they are. r²SCAN+rVV10 in our DFT code (PAW, 480 eV, dipole correction) relaxed up to 6 Å on each side of the interface, and the same atoms of each slab alone, for up to three pairs of endings. The values are those of the pair with the highest work of separation less the cost of its two cuts, which is the potential's less what the bare slabs gain in DFT. Band edges are those of the unstrained bulk crystals in HSE06, plus any spin–orbit shift from r²SCAN in VASP, lined up by the atoms' potentials in each slab's middle, and followed to the interface along any field there.", "check_against_measurements": {"summary": "The barriers were compared with published measurements on 249 pairs, whatever face was measured and with a pair's two barriers related by its measured gap, and were 0.45 eV off for electrons and 0.53 for holes (root mean square), with the largest misses on wide gaps. Their differences between two substrates under one metal beat predicting none, though for electrons only narrowly without the gaps of over 5 eV, but those between two metals on one substrate didn't: they were 0.44 eV off against 0.38, though 70% of those measured at 0.2 eV or more had the right sign. The works were compared with those of 62 pairs, mostly from liquid drops on ceramics or glass and then raised by 28% (the median by which the solid metals' calculated surface energies exceed their liquids' measured surface tensions), and were 0.76 J/m² too high on average, most of all on nitrides, SiC and diamond, and their differences were worse than predicting none (1.04 against 0.54 J/m²). The dipole is unchecked. Where two metals' barriers were calculated to differ by 0.65 eV or more, the measured difference was typically a third of that, so a ranking of metals is the calculation's, and may not hold in real contacts. The 25 electron barriers that were calculated at 0.6 eV or less, with 1.5 eV or more for holes, were 0.5 eV too low on average. About a fifth of the library was added after this comparison: most of its magnets, ordered alloys and semimetals, every crystal of over 24 atoms, and those with Pr, Nd or a noble gas. Eleven electron barriers with those metals, seven of them Cr's, were then 0.77 eV off, or 0.43 without Cr on BN, which was 2.2 eV too low. Three more were stopped unfinished.", "properties": {"electron barrier": {"bar": "missed, with an error in a change of substrate of 0.63 eV, against a bar of 0.40 and 1.31 for predicting no change", "least_change_taken_as_resolved": "0.65 eV"}, "hole barrier": {"bar": "missed, with an error in a change of substrate of 0.80 eV, against a bar of 0.40 and 1.71 for predicting no change", "least_change_taken_as_resolved": "0.8 eV"}}, "failed": {"a barrier's change between two metals on one substrate": "an error of 0.44 eV, against a bar of 0.40 and 0.38 for predicting no change", "work of separation": "an error in a change of 1.04 J/m², against a bar of 0.45 and 0.54 for predicting no change"}}, "warnings": ["Nothing tests how far the two crystals would react in time, or whether this interface could be grown. Other faces, endings or oxygen contents can give very different values."], "caution": "Some of these results are doubtful; see the notes after them.", "substrate": {"formula": "SiC", "space_group": "F-43m", "lattice_lengths_A": [4.35, 4.35, 4.35], "face": "(110)", "cells_in_the_ending": 1, "outer_planes_before_relaxing": "SiC, SiC at 1.5 Å", "on_the_relaxed_bare_face": "each element's outermost atom lies at a depth of 0.0 Å for C and 0.2 Å for Si", "hse06_gap_eV": 2.22, "r2scan_rvv10_gap_without_spin_orbit_coupling_eV": 1.68, "spin_orbit_coupling_included": false, "bare_ionisation_energy_eV": 6.71, "bare_electron_affinity_eV": 4.49}, "film": {"formula": "PdCoO2", "space_group": "R-3m", "lattice_lengths_A": [2.817, 2.817, 17.74], "face": "(01-12)", "cells_in_the_ending": 1, "outer_planes_before_relaxing": "O, PdCo at 0.5 Å, O at 1.1 Å, O at 2.4 Å", "on_the_relaxed_bare_face": "each element's outermost atom lies at a depth of 0.0 Å for O, 0.5 Å for Co and 0.5 Å for Pd", "note": "The lattice lengths are the unstrained crystal's, and the bare levels the strained film's.", "bare_work_function_eV": 5.02}, "fit": "3 cells of PdCoO₂(01-12) on 4 of SiC(110), with [01-1-1] along [1-10], in 53.5 Å² and 156 atoms; the film is strained by +2.9% and +0.3% in the plane and −1.2% along its normal", "values": {"electron_barrier_eV": 0.66, "hole_barrier_eV": 1.57, "work_of_separation_J_per_m2": 2.65, "shortest_distance_across_A": 1.7, "interface_dipole_eV": -0.13}, "standard_errors": {}, "definitions": {"electron_barrier_eV": "The substrate's conduction edge less the Fermi level.", "hole_barrier_eV": "The Fermi level less the substrate's valence edge.", "work_of_separation_J_per_m2": "The energy to part the interface into two relaxed slabs, with the film still strained.", "shortest_distance_across_A": "The shortest distance between an atom of the substrate and one of the film.", "interface_dipole_eV": "How far joining raises the film's levels against the substrate's, from where a common vacuum level puts them."}, "search": ["the learned potential PET-MAD, with D3's dispersion, relaxed 32 placings, and has a work of separation of 2.74 J/m² for this one", "SiC ends, before relaxing and in one cell of its face, in SiC, SiC at 1.5 Å", "PdCoO₂ ends, before relaxing and in one cell of its face, in O, PdCo at 0.5 Å, O at 1.1 Å, O at 2.4 Å"], "other_endings": [], "bonding": "shortest distance across 1.70 Å (O–Si, the film's atom first); contacts within 1.17 times their covalent radii and 0.7 Å of both atoms' shortest: O–Si 3.7 per nm² at 1.70–1.71 Å, Co–C 3.7 per nm² at 2.05–2.06 Å, Pd–C 3.7 per nm² at 2.25–2.42 Å, Pd–Si 3.7 per nm² at 2.41–2.49 Å", "structure": {"cell_A": [[6.152, 0.0, 0.0], [0.0, 8.701, 0.0], [0.0, 0.0, 43.2]], "symbols": "Si C Si C Si C Si C Si C Si C Si C Si C Si C Si C Si C Si C Si C Si C Si C Si C Si C Si C Si C Si C Si C Si C Si C Si C Si C Si C Si C Si C Si C Si C Si C Si C Si C Si C Si C Si C Si C Si C Si C Si C Si C Si C Si C Si C Si C Si C Si C Si C O Co Pd O O Co Pd O O Co Pd O O Co Pd O O Co Pd O O Co Pd O O Co Pd O O Co Pd O O Co Pd O O Co Pd O O Co Pd O O Co Pd O O Co Pd O O Co Pd O O Co Pd O", "substrate_atoms": 96, "positions_from_the_learned_potential_A": [[1.53, 1.95, 7.51], [6.15, 1.13, 7.27], [6.15, 0.0, 8.74], [1.54, 3.29, 8.78], [1.54, 2.17, 10.35], [6.15, 1.08, 10.32], [6.15, 0.0, 11.86], [1.54, 3.27, 11.86], [1.54, 2.18, 13.4], [0.0, 1.09, 13.4], [0.0, 0.0, 14.94], [1.54, 3.26, 14.94], [1.54, 2.18, 16.48], [0.0, 1.09, 16.48], [0.0, 0.0, 18.01], [1.54, 3.26, 18.01], [1.54, 2.18, 19.54], [0.0, 1.09, 19.54], [0.01, 8.68, 21.06], [1.54, 3.3, 21.07], [1.56, 2.15, 22.54], [0.02, 1.11, 22.53], [0.02, 0.06, 24.04], [1.58, 3.23, 24.0], [1.53, 6.3, 7.51], [6.15, 5.48, 7.27], [6.15, 4.35, 8.74], [1.54, 7.64, 8.78], [1.54, 6.52, 10.35], [6.15, 5.43, 10.32], [6.15, 4.35, 11.86], [1.54, 7.62, 11.86], [1.54, 6.53, 13.4], [0.0, 5.44, 13.4], [0.0, 4.35, 14.94], [1.54, 7.61, 14.94], [1.54, 6.53, 16.48], [0.0, 5.44, 16.48], [0.0, 4.35, 18.01], [1.54, 7.61, 18.01], [1.54, 6.52, 19.55], [6.15, 5.44, 19.56], [6.14, 4.37, 21.1], [1.53, 7.58, 21.1], [1.54, 6.5, 22.69], [6.13, 5.45, 22.72], [6.15, 4.11, 24.06], [1.54, 7.69, 24.09], [4.61, 1.95, 7.51], [3.07, 1.13, 7.27], [3.08, 0.0, 8.74], [4.61, 3.29, 8.78], [4.61, 2.17, 10.35], [3.07, 1.08, 10.32], [3.08, 0.0, 11.86], [4.61, 3.27, 11.86], [4.61, 2.18, 13.4], [3.08, 1.09, 13.4], [3.08, 0.0, 14.94], [4.61, 3.26, 14.94], [4.61, 2.18, 16.48], [3.08, 1.09, 16.48], [3.08, 0.0, 18.01], [4.61, 3.26, 18.01], [4.61, 2.18, 19.54], [3.07, 1.08, 19.54], [3.07, 8.66, 21.06], [4.61, 3.28, 21.08], [4.61, 2.12, 22.57], [3.06, 1.1, 22.52], [3.01, 0.05, 24.05], [4.6, 3.13, 24.1], [4.61, 6.3, 7.51], [3.07, 5.48, 7.27], [3.08, 4.35, 8.74], [4.61, 7.64, 8.78], [4.61, 6.52, 10.35], [3.07, 5.43, 10.32], [3.08, 4.35, 11.86], [4.61, 7.62, 11.86], [4.61, 6.53, 13.4], [3.08, 5.44, 13.4], [3.08, 4.35, 14.94], [4.61, 7.61, 14.94], [4.61, 6.53, 16.48], [3.08, 5.44, 16.48], [3.08, 4.35, 18.01], [4.61, 7.61, 18.01], [4.62, 6.53, 19.56], [3.08, 5.45, 19.55], [3.09, 4.37, 21.08], [4.62, 7.59, 21.11], [4.62, 6.59, 22.75], [3.1, 5.47, 22.67], [3.09, 4.16, 23.98], [4.58, 7.89, 24.13], [1.21, 6.84, 35.93], [2.25, 5.39, 35.43], [5.47, 6.84, 35.39], [3.46, 6.84, 35.02], [1.89, 5.39, 33.63], [3.03, 6.84, 33.15], [6.1, 5.4, 33.12], [4.16, 5.4, 32.64], [2.55, 6.85, 31.32], [3.69, 5.4, 30.82], [0.61, 6.84, 30.82], [4.82, 6.85, 30.33], [3.23, 5.39, 29.0], [4.34, 6.87, 28.52], [1.3, 5.4, 28.49], [5.48, 5.4, 28.07], [3.8, 6.88, 26.7], [4.96, 5.45, 26.32], [1.82, 6.86, 26.16], [6.06, 6.75, 25.81], [1.21, 1.04, 35.93], [2.25, 8.29, 35.43], [5.47, 1.04, 35.39], [3.46, 1.04, 35.02], [1.89, 8.29, 33.63], [3.03, 1.04, 33.15], [6.1, 8.3, 33.12], [4.16, 8.3, 32.64], [2.55, 1.04, 31.32], [3.69, 8.3, 30.82], [0.61, 1.04, 30.82], [4.82, 1.05, 30.3], [3.22, 8.31, 28.99], [4.37, 1.05, 28.46], [1.27, 8.32, 28.5], [5.48, 8.31, 27.99], [3.96, 1.08, 26.58], [4.99, 8.2, 26.13], [2.05, 1.07, 26.03], [0.01, 0.97, 25.46], [1.21, 3.94, 35.93], [2.25, 2.49, 35.43], [5.47, 3.94, 35.39], [3.46, 3.94, 35.02], [1.89, 2.49, 33.63], [3.03, 3.94, 33.15], [6.1, 2.5, 33.12], [4.16, 2.5, 32.64], [2.55, 3.95, 31.32], [3.69, 2.5, 30.82], [0.61, 3.94, 30.82], [4.82, 3.94, 30.33], [3.23, 2.49, 28.99], [4.37, 3.92, 28.51], [1.28, 2.48, 28.49], [5.51, 2.47, 27.94], [3.91, 3.9, 26.7], [5.03, 2.55, 26.04], [1.97, 3.98, 26.2], [6.15, 4.16, 25.76]], "relaxed_positions_A": [[1.53, 1.95, 7.51], [6.15, 1.13, 7.27], [6.15, 0.0, 8.74], [1.54, 3.29, 8.78], [1.54, 2.17, 10.35], [6.15, 1.08, 10.32], [6.15, 0.0, 11.86], [1.54, 3.27, 11.86], [1.54, 2.18, 13.4], [0.0, 1.09, 13.4], [0.0, 0.0, 14.94], [1.54, 3.26, 14.94], [1.54, 2.18, 16.48], [0.0, 1.09, 16.48], [0.0, 0.0, 18.01], [1.54, 3.26, 18.01], [1.54, 2.18, 19.55], [-0.0, 1.08, 19.54], [0.0, 8.68, 21.07], [1.53, 3.3, 21.07], [1.56, 2.15, 22.54], [0.02, 1.12, 22.54], [0.01, 0.08, 24.05], [1.58, 3.21, 24.02], [1.53, 6.3, 7.51], [6.15, 5.48, 7.27], [6.15, 4.35, 8.74], [1.54, 7.64, 8.78], [1.54, 6.52, 10.35], [6.15, 5.43, 10.32], [6.15, 4.35, 11.86], [1.54, 7.62, 11.86], [1.54, 6.53, 13.4], [0.0, 5.44, 13.4], [0.0, 4.35, 14.94], [1.54, 7.61, 14.94], [1.54, 6.53, 16.48], [0.0, 5.44, 16.48], [0.0, 4.35, 18.01], [1.54, 7.61, 18.01], [1.53, 6.52, 19.56], [6.15, 5.44, 19.56], [6.14, 4.37, 21.11], [1.53, 7.58, 21.1], [1.53, 6.5, 22.7], [6.13, 5.44, 22.74], [6.16, 4.11, 24.08], [1.53, 7.7, 24.11], [4.61, 1.95, 7.51], [3.07, 1.13, 7.27], [3.08, 0.0, 8.74], [4.61, 3.29, 8.78], [4.61, 2.17, 10.35], [3.07, 1.08, 10.32], [3.08, 0.0, 11.86], [4.61, 3.27, 11.86], [4.61, 2.18, 13.4], [3.08, 1.09, 13.4], [3.08, 0.0, 14.94], [4.61, 3.26, 14.94], [4.61, 2.18, 16.48], [3.08, 1.09, 16.48], [3.08, 0.0, 18.01], [4.61, 3.26, 18.01], [4.61, 2.18, 19.55], [3.07, 1.08, 19.55], [3.07, 8.66, 21.07], [4.61, 3.28, 21.08], [4.6, 2.14, 22.58], [3.06, 1.1, 22.53], [2.99, 0.07, 24.07], [4.6, 3.15, 24.14], [4.61, 6.3, 7.51], [3.07, 5.48, 7.27], [3.08, 4.35, 8.74], [4.61, 7.64, 8.78], [4.61, 6.52, 10.35], [3.07, 5.43, 10.32], [3.08, 4.35, 11.86], [4.61, 7.62, 11.86], [4.61, 6.53, 13.4], [3.08, 5.44, 13.4], [3.08, 4.35, 14.94], [4.61, 7.61, 14.94], [4.61, 6.53, 16.48], [3.08, 5.44, 16.48], [3.08, 4.35, 18.01], [4.61, 7.61, 18.01], [4.62, 6.53, 19.57], [3.08, 5.45, 19.55], [3.08, 4.37, 21.09], [4.62, 7.59, 21.12], [4.61, 6.58, 22.77], [3.09, 5.46, 22.69], [3.08, 4.17, 24.03], [4.57, 7.89, 24.15], [1.23, 6.85, 35.94], [2.27, 5.4, 35.44], [5.49, 6.85, 35.4], [3.49, 6.85, 35.03], [1.92, 5.4, 33.64], [3.05, 6.85, 33.17], [6.12, 5.4, 33.13], [4.18, 5.4, 32.66], [2.58, 6.85, 31.33], [3.71, 5.4, 30.83], [0.63, 6.85, 30.83], [4.84, 6.85, 30.34], [3.24, 5.39, 29.02], [4.35, 6.87, 28.54], [1.31, 5.41, 28.52], [5.49, 5.4, 28.08], [3.81, 6.87, 26.72], [4.97, 5.45, 26.33], [1.82, 6.85, 26.17], [6.07, 6.74, 25.83], [1.23, 1.05, 35.94], [2.27, 8.3, 35.44], [5.49, 1.05, 35.4], [3.49, 1.05, 35.03], [1.92, 8.3, 33.64], [3.05, 1.05, 33.17], [6.12, 8.3, 33.13], [4.18, 8.3, 32.66], [2.58, 1.05, 31.33], [3.71, 8.3, 30.83], [0.63, 1.05, 30.83], [4.84, 1.05, 30.32], [3.22, 8.32, 29.01], [4.38, 1.06, 28.48], [1.27, 8.33, 28.53], [5.49, 8.31, 28.01], [3.97, 1.08, 26.6], [5.0, 8.19, 26.13], [2.06, 1.11, 26.03], [0.02, 0.97, 25.49], [1.23, 3.95, 35.94], [2.27, 2.5, 35.44], [5.49, 3.95, 35.4], [3.49, 3.95, 35.03], [1.92, 2.5, 33.64], [3.05, 3.95, 33.17], [6.12, 2.5, 33.13], [4.18, 2.5, 32.66], [2.58, 3.95, 31.33], [3.71, 2.5, 30.83], [0.63, 3.95, 30.83], [4.85, 3.94, 30.35], [3.24, 2.49, 29.01], [4.39, 3.92, 28.53], [1.29, 2.48, 28.52], [5.52, 2.48, 27.97], [3.92, 3.91, 26.73], [5.04, 2.54, 26.05], [1.99, 4.02, 26.26], [6.17, 4.17, 25.79]], "largest_force_eV_per_A": 0.014}, "notes_on_the_results": {"known_limit": "Against measurements of liquid metals on crystals with a gap, this method's works of separation did worse than predicting no change. They are those of ideal, clean faces, and can be many times the measured ones, above all on diamond, SiC and nitrides. Our DFT code often warns that a k-mesh, which is shifted off Γ, lacks the crystal's symmetry. For 107 bulk crystals with that warning, the HSE06 gaps were within 0.1 eV of VASP's. Its effect on the slabs is untested. ", "warnings": ["Alone, the slab of SiC has states deep in its gap, as a face that isn't fully reconstructed does. Its bare levels, the dipole and the work may therefore be far from a real surface's, and so may the line-up where the crystals hardly bond."]}, "run_times": ["structure search with the learned potential PET-MAD and D3 (156 atoms): 545 s on 16 vCPUs (AMD EPYC).", "r²SCAN+rVV10 potentials and edges of a bulk crystal in our DFT code (2 atoms): 6 s on 16 vCPUs (Intel Xeon).", "HSE06 band edges of a bulk crystal in our DFT code (2 atoms): 8 s on 16 vCPUs (Intel Xeon).", "r²SCAN+rVV10 relaxation of a slab in our DFT code, 3 runs (60 to 156 atoms): 57 to 311 s each on 16 vCPUs (AMD EPYC, Intel Xeon).", "r²SCAN+rVV10 single point of a slab in our DFT code, 3 runs (60 to 156 atoms): 51 to 312 s each on 16 vCPUs (AMD EPYC)."]}